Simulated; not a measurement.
{"material": "P6₃/mmc WS₂(0001) on P-3m1 Ho₂O₂Se(0001)", "family": "junctions of semiconductors and insulators", "design": {"substrate": "Ho2O2Se", "film": "WS2", "fit": 1}, "method": "One abrupt interface between two stoichiometric slabs in vacuum, at 0 K, with the film strained to the substrate. Indices are on the axes of each space group's standard setting. Each crystal was relaxed beforehand in r²SCAN+rVV10 in VASP. The learned potential PET-MAD ranked its faces and endings, and with D3 chose the arrangement, and but for magnetic metals and some other magnets set the film's thinning and inner displacements and each slab's far face, which DFT holds as they are. r²SCAN+rVV10 in our DFT code (PAW, 480 eV, dipole correction) relaxed up to 6 Å on each side of the interface, and the same atoms of each slab alone, for up to three pairs of endings. The values are those of the pair with the highest work of separation less the cost of its two cuts, which is the potential's less what the bare slabs gain in DFT. Band edges are those of the unstrained bulk crystals in HSE06, plus any spin–orbit shift from r²SCAN in VASP, lined up by the atoms' potentials in each slab's middle, and followed to the interface along any field there.", "check_against_measurements": {"summary": "The valence offsets were compared with published measurements on 103 pairs, whatever face was measured, and the conduction offsets on 40, many of them derived from measured gaps. They were 0.91 and 0.93 eV off (root mean square). Half of the valence offsets were within 0.38 eV, but 19 missed by over 1 eV, and the worst by 3.9 eV. Sorted afterwards, those with a face that is said to be made neutral by a partly filled plane, or with a warning of a field, did no better than predicting no change, and those with a gap of over 6 eV were about 1.2 eV off. The work and the dipole are unchecked. About a fifth of the library was added after this comparison: most of its magnets, ordered alloys and semimetals, every crystal of over 24 atoms, and those with Pr, Nd or a noble gas.", "properties": {"valence offset": {"bar": "missed, with a mean error in a change of 0.92 eV, against a bar of 0.35 and 1.76 for predicting no change", "least_change_taken_as_resolved": "0.95 eV"}, "conduction offset": {"bar": "missed, with a mean error in a change of 0.70 eV, against a bar of 0.35 and 1.42 for predicting no change", "least_change_taken_as_resolved": "0.95 eV"}}}, "known_limit": "Where our DFT code holds a lanthanide's 4f shell in the core, it uses pslibrary's PAW files with an added f projector. That projector was set by agreement with VASP, so a repeat in VASP isn't wholly independent.", "warnings": ["The 4f electrons of Ho are held in the core, as for a trivalent atom, by pslibrary's PAW files with an added f projector that was set by agreement with VASP.", "Nothing tests how far the two crystals would react in time, or whether this interface could be grown. Other faces, endings or oxygen contents can give very different values."], "substrate": {"formula": "Ho2O2Se", "space_group": "P-3m1", "lattice_lengths_A": [3.79, 3.79, 6.744], "face": "(0001)", "cells_in_the_ending": 1, "outer_planes_before_relaxing": "O, Ho at 0.6 Å, Se at 2.5 Å", "on_the_relaxed_bare_face": "each element's outermost atom lies at a depth of 0.0 Å for O, 0.6 Å for Ho and 2.5 Å for Se", "hse06_gap_eV": 2.96, "r2scan_rvv10_gap_without_spin_orbit_coupling_eV": 2.48, "spin_orbit_coupling_included": true, "bare_ionisation_energy_eV": 4.87, "bare_electron_affinity_eV": 1.91}, "film": {"formula": "WS2", "space_group": "P6_3/mmc", "lattice_lengths_A": [3.167, 3.167, 12.419], "face": "(0001)", "cells_in_the_ending": 1, "outer_planes_before_relaxing": "S, W at 1.6 Å", "on_the_relaxed_bare_face": "each element's outermost atom lies at a depth of 0.0 Å for S and 1.5 Å for W", "note": "The lattice lengths are the unstrained crystal's, and the bare levels the strained film's.", "hse06_gap_eV": 1.5, "r2scan_rvv10_gap_without_spin_orbit_coupling_eV": 1.11, "spin_orbit_coupling_included": true, "bare_ionisation_energy_eV": 5.65, "bare_electron_affinity_eV": 4.14}, "fit": "4 cells of WS₂(0001) on 3 of Ho₂O₂Se(0001), with [2-1-10] along [1-100], in 37.3 Å² and 93 atoms; the film is strained by +3.6% and +3.6% in the plane and −1.2% along its normal", "values": {"valence_offset_eV": -0.77, "conduction_offset_eV": -2.23, "work_of_separation_J_per_m2": 0.36, "shortest_distance_across_A": 3.1, "interface_dipole_eV": 0.01, "alignment": "staggered (type II), with the lower conduction edge in WS₂ and the higher valence edge in Ho₂O₂Se"}, "standard_errors": {}, "definitions": {"valence_offset_eV": "The film's valence edge less the substrate's.", "conduction_offset_eV": "The film's conduction edge less the substrate's.", "work_of_separation_J_per_m2": "The energy to part the interface into two relaxed slabs, with the film still strained.", "shortest_distance_across_A": "The shortest distance between an atom of the substrate and one of the film.", "interface_dipole_eV": "How far joining raises the film's levels against the substrate's, from where a common vacuum level puts them."}, "search": ["the learned potential PET-MAD, with D3's dispersion, relaxed 32 placings, and has a work of separation of 0.45 J/m² for this one", "Ho₂O₂Se ends, before relaxing and in one cell of its face, in O, Ho at 0.6 Å, Se at 2.5 Å", "WS₂ ends, before relaxing and in one cell of its face, in S, W at 1.6 Å", "the potential has no spin, and was given Y in place of Ho"], "other_endings": [], "bonding": "shortest distance across 3.10 Å (S–O, the film's atom first); contacts within 1.17 times their covalent radii and 0.7 Å of both atoms' shortest: none", "structure": {"cell_A": [[0.0, 6.564, 0.0], [-5.684, -3.282, 0.0], [0.0, 0.0, 57.6]], "symbols": "O Ho Se Ho O O Ho Se Ho O O Ho Se Ho O O Ho Se Ho O O Ho Se Ho O O Ho Se Ho O O Ho Se Ho O O Ho Se Ho O O Ho Se Ho O S W S S W S S W S S W S S W S S W S S W S S W S S W S S W S S W S S W S S W S S W S S W S S W S", "substrate_atoms": 45, "positions_from_the_learned_potential_A": [[-3.79, 2.19, 7.29], [-1.9, 1.09, 7.87], [-3.79, 0.0, 9.87], [-3.79, 2.19, 11.87], [-1.89, 1.09, 12.45], [-3.79, 2.19, 14.14], [-1.89, 1.09, 14.7], [-3.79, 0.0, 16.66], [-3.79, 2.19, 18.63], [-1.89, 1.09, 19.19], [-3.79, 2.19, 20.88], [-1.9, 1.1, 21.48], [-3.79, 0.0, 23.46], [-3.79, 2.19, 25.48], [-1.9, 1.11, 25.98], [-0.0, 2.19, 7.29], [-3.79, 4.37, 7.87], [-0.0, 0.0, 9.87], [-0.0, 2.19, 11.87], [-3.79, -2.19, 12.45], [-0.0, 2.19, 14.14], [-3.79, -2.19, 14.7], [0.0, 0.0, 16.66], [-0.0, 2.19, 18.63], [-3.79, -2.19, 19.19], [-0.0, 2.19, 20.88], [-3.79, -2.19, 21.48], [-0.0, 0.0, 23.46], [-5.68, -1.09, 25.48], [-3.78, 4.37, 25.98], [-1.89, 5.47, 7.29], [-0.0, 4.37, 7.87], [-1.9, 3.28, 9.87], [-1.9, -1.1, 11.87], [-0.0, 4.38, 12.45], [-1.89, 5.47, 14.14], [-0.0, 4.38, 14.7], [-1.89, 3.28, 16.66], [-1.89, 5.47, 18.63], [-0.0, 4.38, 19.19], [-1.89, 5.47, 20.88], [-0.0, 4.38, 21.48], [-1.9, 3.28, 23.45], [-1.9, -1.09, 25.48], [-0.02, 4.37, 25.98], [-1.0, 5.03, 50.31], [-1.95, 0.1, 48.78], [-1.01, 5.03, 47.24], [-1.95, 0.09, 44.18], [-1.0, 5.02, 42.65], [-1.95, 0.09, 41.12], [-1.0, 5.02, 38.05], [-1.95, 0.09, 36.52], [-1.0, 5.02, 34.98], [-1.95, 0.08, 31.92], [-1.0, 4.99, 30.39], [-1.95, 0.05, 28.87], [-1.0, 1.74, 50.31], [-1.95, 3.38, 48.78], [-1.01, 1.75, 47.24], [-1.95, 3.37, 44.18], [-1.0, 1.73, 42.65], [-1.95, 3.37, 41.12], [-1.0, 1.74, 38.05], [-1.95, 3.38, 36.52], [-1.0, 1.74, 34.98], [-1.95, 3.36, 31.92], [-1.01, 1.72, 30.39], [-1.95, 3.36, 28.86], [-3.85, 3.38, 50.31], [-4.79, -1.54, 48.78], [-3.85, 3.39, 47.24], [-4.79, -1.55, 44.18], [-3.85, 3.38, 42.65], [-4.79, -1.55, 41.12], [-3.85, 3.38, 38.05], [-4.79, -1.55, 36.52], [-3.85, 3.38, 34.98], [-4.8, -1.56, 31.91], [-3.84, 3.37, 30.39], [-4.82, -1.55, 28.86], [-3.85, 0.1, 50.31], [-4.79, 1.74, 48.78], [-3.85, 0.1, 47.24], [-4.79, 1.73, 44.18], [-3.85, 0.09, 42.65], [-4.79, 1.73, 41.12], [-3.85, 0.09, 38.05], [-4.79, 1.74, 36.52], [-3.85, 0.09, 34.98], [-4.79, 1.72, 31.92], [-3.85, 0.08, 30.39], [-4.77, 1.73, 28.87]], "relaxed_positions_A": [[-3.79, 2.19, 7.29], [-1.9, 1.09, 7.87], [-3.79, 0.0, 9.87], [-3.79, 2.19, 11.87], [-1.89, 1.09, 12.45], [-3.79, 2.19, 14.14], [-1.89, 1.09, 14.7], [-3.79, 0.0, 16.66], [-3.79, 2.19, 18.63], [-1.89, 1.09, 19.19], [-3.79, 2.19, 20.88], [-1.9, 1.09, 21.44], [-3.79, 0.0, 23.41], [-3.79, 2.19, 25.37], [-1.89, 1.11, 25.92], [0.0, 2.19, 7.29], [-3.79, 4.37, 7.87], [-0.0, 0.0, 9.87], [-0.0, 2.19, 11.87], [-3.79, -2.19, 12.45], [0.0, 2.19, 14.14], [-3.79, -2.19, 14.7], [0.0, 0.0, 16.66], [0.0, 2.19, 18.63], [-3.79, -2.19, 19.19], [0.0, 2.19, 20.88], [-3.79, -2.19, 21.44], [0.0, 0.0, 23.41], [-5.68, -1.09, 25.38], [-3.77, 4.37, 25.92], [-1.89, 5.47, 7.29], [-0.0, 4.37, 7.87], [-1.9, 3.28, 9.87], [-1.9, -1.1, 11.87], [0.0, 4.38, 12.45], [-1.89, 5.47, 14.14], [0.0, 4.38, 14.7], [-1.89, 3.28, 16.66], [-1.89, 5.47, 18.63], [0.0, 4.38, 19.19], [-1.89, 5.47, 20.88], [-0.0, 4.38, 21.44], [-1.89, 3.28, 23.41], [-1.89, -1.1, 25.37], [-0.01, 4.37, 25.92], [-1.01, 5.01, 50.32], [-1.95, 0.09, 48.78], [-1.01, 5.01, 47.25], [-1.95, 0.08, 44.19], [-1.01, 5.0, 42.66], [-1.95, 0.08, 41.13], [-1.01, 5.0, 38.06], [-1.95, 0.08, 36.52], [-1.01, 5.0, 34.99], [-1.95, 0.07, 31.89], [-0.99, 4.99, 30.36], [-1.94, 0.05, 28.84], [-1.01, 1.73, 50.32], [-1.95, 3.37, 48.78], [-1.01, 1.73, 47.25], [-1.95, 3.36, 44.19], [-1.01, 1.72, 42.66], [-1.95, 3.36, 41.13], [-1.01, 1.72, 38.06], [-1.95, 3.36, 36.52], [-1.01, 1.72, 34.99], [-1.95, 3.36, 31.89], [-1.01, 1.72, 30.36], [-1.95, 3.36, 28.83], [-3.85, 3.37, 50.32], [-4.8, -1.55, 48.78], [-3.85, 3.37, 47.25], [-4.79, -1.56, 44.19], [-3.85, 3.36, 42.66], [-4.79, -1.56, 41.13], [-3.85, 3.36, 38.06], [-4.79, -1.56, 36.52], [-3.85, 3.36, 34.99], [-4.8, -1.56, 31.88], [-3.84, 3.37, 30.36], [-4.81, -1.55, 28.83], [-3.85, 0.09, 50.32], [-4.8, 1.73, 48.78], [-3.85, 0.09, 47.25], [-4.79, 1.72, 44.19], [-3.85, 0.08, 42.66], [-4.79, 1.72, 41.13], [-3.85, 0.08, 38.06], [-4.79, 1.72, 36.52], [-3.85, 0.08, 34.99], [-4.78, 1.72, 31.89], [-3.84, 0.08, 30.36], [-4.77, 1.73, 28.83]], "largest_force_eV_per_A": 0.024}, "run_times": ["structure search with the learned potential PET-MAD and D3 (93 atoms): 136 s on 16 vCPUs (AMD EPYC).", "r²SCAN+rVV10 potentials and edges of a bulk crystal in our DFT code, 2 runs (5 to 6 atoms): 5 to 7 s each on 16 vCPUs (AMD EPYC).", "HSE06 band edges of a bulk crystal in our DFT code (5 atoms): 34 s on 16 vCPUs (AMD EPYC).", "HSE06 band edges of a bulk crystal in our DFT code (6 atoms): 10 s on 16 vCPUs (AMD EPYC).", "r²SCAN+rVV10 relaxation of a slab in our DFT code, 3 runs (45 to 93 atoms): 42 to 545 s each on 16 vCPUs (AMD EPYC, Intel Xeon).", "r²SCAN+rVV10 single point of a slab in our DFT code, 3 runs (45 to 93 atoms): 15 to 166 s each on 16 vCPUs (AMD EPYC, Intel Xeon)."]}